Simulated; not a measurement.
{"material": "amorphous Ge₃₆Sb₅Te₄₀.₇Se₁₈.₃", "family": "chalcogenide glasses", "design": {"Ge": 36, "As": 0, "Sb": 5, "Si": 0, "Ga": 0, "chalcogens": {"Te": 69, "Se": 31}}, "nominal_atomic_percent": {"Ge": 36, "Sb": 5, "Te": 40.71, "Se": 18.29}, "method": "One small cell of this glass, which a learned potential quenched from the melt. r²SCAN-D3 in the DFT code relaxed the atoms without spin, in a cell whose volume the potential had set, and HSE06 was run on the result. A gap lies between a cell's highest filled and lowest empty levels at Γ. The gap without tail states leaves about four orbitals per hundred atoms out of each band. The formation energy is from the elements' crystals, with no correction. The quench is many orders of magnitude faster than any real melt's, and the glass has no hydrogen or pores, so a deposited film may be denser or lighter. This composition may crystallise or unmix when it is really melted. In tests r²SCAN-D3 lowered the potential's resting cells by 20 to 75 meV/atom, so the potential's structures are approximate.", "check_against_measurements": "None of these values has been checked against measurements.", "atoms_in_the_cell": {"Ge": 29, "Sb": 4, "Se": 15, "Te": 33}, "shows_crystalline_order": false, "formation_energy_ev_per_atom": -0.026, "r2scan_gap_ev": 0.41, "r2scan_gap_without_tail_states_ev": 1.0, "hse06_gap_ev": 0.607, "hse06_gap_without_tail_states_ev": 1.321, "relaxation": {"converged": true, "steps": 16, "energy_change_ev": -1.722, "largest_force_left_ev_per_angstrom": 0.04}, "structure_from_the_learned_potential": {"cubic_cell_side_angstrom": 13.708, "positions_angstrom": {"Ge": [[11.229, 7.668, 5.088], [8.603, 1.541, 4.574], [1.725, 6.345, 12.496], [11.813, 2.971, 3.881], [12.242, 2.459, 13.526], [9.236, 10.433, 2.768], [5.235, 13.456, 10.858], [8.002, 1.729, 0.668], [5.819, 3.4, 3.149], [5.26, 3.667, 13.08], [13.403, 9.484, 2.551], [5.459, 8.649, 3.746], [13.706, 7.769, 8.802], [10.158, 8.487, 0.302], [1.566, 13.171, 12.642], [10.64, 8.797, 7.666], [10.401, 1.887, 7.947], [5.003, 6.447, 6.579], [13.572, 13.056, 2.028], [12.447, 5.163, 7.548], [0.813, 1.916, 6.458], [4.179, 7.673, 9.859], [8.83, 11.952, 9.081], [7.757, 2.292, 10.538], [4.793, 1.033, 6.731], [0.909, 2.944, 12.987], [2.513, 12.152, 4.893], [8.272, 8.139, 10.688], [6.681, 9.535, 7.115]], "Sb": [[5.447, 12.121, 2.326], [11.524, 0.593, 11.598], [3.464, 6.899, 2.959], [12.393, 5.792, 1.675]], "Se": [[10.87, 5.307, 5.78], [11.12, 4.518, 13.413], [8.563, 7.161, 12.831], [12.842, 2.832, 8.087], [5.526, 1.783, 1.109], [10.29, 2.739, 10.449], [0.579, 2.899, 4.333], [1.122, 4.526, 11.066], [10.865, 1.015, 5.2], [12.94, 9.698, 7.646], [0.913, 6.12, 7.325], [11.765, 6.45, 9.466], [9.735, 10.794, 0.355], [7.686, 3.752, 12.621], [11.688, 1.291, 1.823]], "Te": [[7.192, 7.339, 5.329], [3.726, 11.772, 12.224], [8.382, 6.13, 8.986], [0.57, 0.888, 10.686], [0.098, 7.485, 4.205], [3.797, 0.727, 4.277], [8.043, 13.176, 2.924], [0.487, 13.049, 6.476], [11.758, 11.161, 3.761], [12.814, 8.187, 0.084], [13.104, 11.87, 13.31], [11.248, 13.11, 8.663], [6.374, 9.553, 1.466], [4.304, 2.189, 10.929], [1.405, 4.818, 1.245], [2.049, 0.946, 1.031], [10.212, 9.877, 10.347], [5.147, 12.637, 8.321], [8.595, 3.553, 2.862], [7.74, 13.536, 11.83], [4.407, 6.509, 12.467], [6.079, 9.54, 10.435], [1.997, 10.885, 2.489], [7.133, 2.284, 6.636], [3.611, 8.546, 7.219], [5.724, 5.279, 8.849], [5.244, 10.963, 5.061], [5.742, 5.706, 1.706], [1.568, 8.624, 10.711], [2.999, 2.726, 7.707], [9.658, 7.48, 2.748], [3.543, 4.953, 5.002], [9.1, 10.814, 6.502]]}}, "structure_relaxed_by_dft": {"cubic_cell_side_angstrom": 13.708, "positions_angstrom": {"Ge": [[11.275, 7.742, 5.13], [8.654, 1.442, 4.57], [1.853, 6.576, 12.8], [11.784, 2.962, 3.685], [12.091, 2.516, 13.354], [9.315, 10.474, 2.869], [5.087, 13.558, 10.847], [8.129, 1.896, 0.48], [5.74, 3.081, 3.162], [5.2, 3.655, 13.089], [13.559, 9.558, 2.687], [5.52, 8.462, 3.632], [0.033, 7.832, 8.887], [10.194, 8.54, 0.374], [1.555, 13.287, 12.517], [10.656, 8.895, 7.674], [10.281, 1.972, 7.924], [4.989, 6.474, 6.505], [13.633, 13.294, 2.02], [12.566, 5.206, 7.653], [0.732, 1.918, 6.398], [3.99, 7.417, 9.802], [8.562, 11.982, 8.873], [7.649, 2.338, 10.504], [4.707, 0.931, 6.837], [0.762, 3.167, 13.186], [2.375, 11.819, 5.266], [8.172, 8.223, 10.658], [7.03, 9.296, 6.969]], "Sb": [[5.59, 11.987, 2.56], [11.46, 0.591, 11.486], [3.519, 6.861, 2.864], [12.391, 5.766, 1.9]], "Se": [[11.044, 5.333, 5.851], [11.146, 4.685, 13.527], [8.877, 7.115, 12.672], [12.822, 2.835, 8.114], [5.68, 1.651, 0.987], [10.147, 2.764, 10.395], [0.51, 2.992, 4.345], [1.359, 4.6, 11.374], [10.951, 1.009, 5.068], [12.972, 9.76, 7.732], [1.001, 6.193, 7.398], [11.932, 6.402, 9.636], [9.739, 10.815, 0.346], [7.564, 3.868, 12.544], [11.73, 1.315, 1.69]], "Te": [[7.236, 7.115, 5.192], [3.733, 11.843, 12.28], [8.426, 6.378, 8.714], [0.528, 0.978, 10.588], [0.172, 7.598, 4.322], [3.828, 0.336, 4.441], [8.196, 13.195, 2.803], [0.259, 13.133, 6.397], [11.934, 11.352, 3.554], [12.881, 8.202, 0.298], [13.163, 12.013, 13.334], [10.98, 13.17, 8.59], [6.415, 9.449, 1.428], [4.076, 2.249, 10.946], [1.294, 4.704, 1.544], [2.2, 1.296, 0.663], [9.97, 10.074, 10.299], [4.612, 12.545, 8.412], [8.471, 3.521, 2.98], [7.623, 13.556, 11.678], [4.567, 6.335, 12.346], [5.83, 9.337, 10.552], [2.109, 10.892, 2.552], [7.307, 1.893, 6.867], [3.624, 8.583, 7.088], [5.887, 5.329, 8.793], [5.312, 10.63, 5.121], [5.754, 5.425, 1.741], [1.559, 8.686, 10.78], [2.95, 2.752, 7.649], [9.616, 7.415, 2.723], [3.479, 4.998, 4.963], [9.228, 10.786, 6.314]]}}, "run_times": ["a learned potential's quench at 0.5 K/ps in LAMMPS, 4 melts to a run, 4 runs (399 to 400 atoms): 4,490 to 5,214 s each on 4 vCPUs (AMD EPYC, Intel Xeon).", "a learned potential's quench of 6 small cells in LAMMPS (81 atoms): 198 s on 4 vCPUs (AMD EPYC).", "r²SCAN-D3 relaxation, 6 runs (79 to 81 atoms): 175 to 427 s each on 16 vCPUs (Intel Xeon).", "r²SCAN-D3 single point, 6 runs (79 to 81 atoms): 13 to 20 s each on 16 vCPUs (Intel Xeon).", "HSE06 single point, 6 runs (79 to 81 atoms): 39 to 79 s each on 16 vCPUs (Intel Xeon)."]}